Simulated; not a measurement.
{"series": "Single impacts of Ar at 50 eV on Si(111), along the normal, aimed at a point 0.1 Å from the highest atom of the first element in the host's formula", "what_changes": "the surface's ending or coverage, and with it the atoms at the aim", "about": "These values are gathered from the members' own records, and the series may have further members that aren't given here. A pair of members is compared in the methods that have both. The methods disagree on it if two put it in opposite orders, each by more than any stated margin, and it's otherwise too close to tell if one is within that margin. Signs are counted likewise. A percentage is null where the mean size is within the margin. Agreement between methods doesn't show that they're right.", "quantities": [{"quantity": "the share of its energy that the projectile takes away, in %", "methods_and_checks": ["Each value is from one trajectory of a neutral atom into a slab at rest, by Born–Oppenheimer dynamics in VASP in the functional that is named. It hasn't been checked against measurements. The periodic cells are small, which can change what leaves and the damage. Such cells were tested against much larger ones with Ar, on a learned potential. Where either cell lost an atom off its top, both lost as many in about 70%. The counts of broken bonds differed by 28% of their mean. Bonds are judged by distance."], "members": [{"member": "Si(111), with one CH₃ on each top Si atom", "note": "In r²SCAN: The Ar hasn't left by the end, when it's 0.4 Å above the host's top, with 0.7 eV of kinetic energy. Once relaxed it lies 3.5 Å above the host's top, 2.87 Å from the nearest H. Nothing leaves within 318 fs. Once relaxed, atoms of the slab that have moved by over 1 Å: 3 Si, 1 C and 10 H (the deepest began 7.1 Å beneath the host's top), of which 5 took a like atom's place (5 with no change of bonds, as when a group turns). The furthest move is 11.96 Å. Bonds between its remaining atoms that are broken: 6 Si–Si, 3 C–H and 1 Si–C. New ones: 6 Si–Si, 3 Si–C and 3 Si–H (1.51 to 2.75 Å). Its own record lists a doubt."}, {"member": "Si(111), with one Cl on each top Si atom", "note": "In r²SCAN: The Ar is reflected, and keeps 1.21 eV (2.4% of its energy). Nothing else leaves within 328 fs. Once relaxed, atoms of the slab that have moved by over 1 Å: 2 Si and 1 Cl (the deepest began 7.0 Å beneath the host's top). The furthest move is 7.47 Å. Bonds between its remaining atoms that are broken: 4 Si–Si and 1 Si–Cl. New ones: 5 Si–Si and 1 Si–Cl (2.11 to 2.74 Å). Its own record lists a doubt.", "r²SCAN": 2.4}, {"member": "Si(111), with one H on each top Si atom", "note": "In r²SCAN: The Ar is reflected, and keeps 2.46 eV (4.9% of its energy). Knocked off the top: H. Once relaxed, atoms of the slab that have moved by over 1 Å: 2 Si (the deepest began 7.0 Å beneath the host's top), of which 1 took a like atom's place. The furthest move is 6.95 Å. Bonds between its remaining atoms that are broken: 5 Si–Si. New ones: 9 Si–Si (2.34 to 2.70 Å). Its own record lists a doubt.", "r²SCAN": 4.9}, {"member": "bare Si(111), with adatoms and rest atoms (2×2)", "note": "In r²SCAN: The Ar is reflected, and keeps 1.15 eV (2.3% of its energy). Knocked out through the back: Si. The impact reaches the slab's back, so the slab wasn't relaxed. Its own record lists a doubt.", "r²SCAN": 2.3}, {"member": "Si(111), with one H on each top Si atom, after 5.2 exchanges per nm² of H for Cl", "note": "In r²SCAN: The Ar is reflected, and keeps 2.19 eV (4.4% of its energy). Knocked off the top: H. Once relaxed, atoms of the slab that have moved by over 1 Å: 2 Si (the deepest began 7.1 Å beneath the host's top), of which 1 took a like atom's place. The furthest move is 7.01 Å. Bonds between its remaining atoms that are broken: 4 Si–Si. New ones: 9 Si–Si (2.34 to 2.69 Å). Its own record lists a doubt.", "r²SCAN": 4.4}, {"member": "Si(111), with one H on each top Si atom, after 5.2 exchanges per nm² of H for F", "note": "In r²SCAN: The Ar is reflected, and keeps 2.29 eV (4.6% of its energy). Knocked off the top: H. Once relaxed, atoms of the slab that have moved by over 1 Å: 2 Si (the deepest began 7.1 Å beneath the host's top), of which 1 took a like atom's place. The furthest move is 6.98 Å. Bonds between its remaining atoms that are broken: 5 Si–Si. New ones: 9 Si–Si (2.34 to 2.68 Å). Its own record lists a doubt.", "r²SCAN": 4.6}, {"member": "Si(111), with one H on each top Si atom, after 7.8 exchanges per nm² of H for F", "note": "In r²SCAN: The Ar is reflected, and keeps 0.72 eV (1.4% of its energy). Nothing else leaves within 529 fs. The impact reaches the slab's back, so the slab wasn't relaxed. Its own record lists a doubt.", "r²SCAN": 1.4}]}, {"quantity": "the projectile's greatest depth beneath the top layer of Si atoms, in Å", "methods_and_checks": ["Each value is from one trajectory of a neutral atom into a slab at rest, by Born–Oppenheimer dynamics in VASP in the functional that is named. It hasn't been checked against measurements. That layer's height is the one above which the slab at rest has about one such atom per 30 Å²."], "members": [{"member": "Si(111), with one CH₃ on each top Si atom", "note": "Its highest Si, which is bonded to 3 Si and 1 C, lies 0.0 Å above that layer, and its highest atom of any kind 2.3 Å. Its own record lists a doubt.", "r²SCAN": 0.71}, {"member": "Si(111), with one Cl on each top Si atom", "note": "Its highest Si, which is bonded to 3 Si and 1 Cl, lies 0.0 Å above that layer, and its highest atom of any kind 2.1 Å. Its own record lists a doubt.", "r²SCAN": -2.98}, {"member": "Si(111), with one H on each top Si atom", "note": "Its highest Si, which is bonded to 3 Si and 1 H, lies 0.0 Å above that layer, and its highest atom of any kind 1.5 Å. Its own record lists a doubt.", "r²SCAN": 1.52}, {"member": "bare Si(111), with adatoms and rest atoms (2×2)", "note": "Its highest Si, which is bonded to 4 Si, lies 0.7 Å above that layer, and its highest atom of any kind 0.7 Å. Its own record lists a doubt.", "r²SCAN": -1.34}, {"member": "Si(111), with one H on each top Si atom, after 5.2 exchanges per nm² of H for Cl", "note": "Its highest Si, which is bonded to 3 Si and 1 H, lies 0.1 Å above that layer, and its highest atom of any kind 2.1 Å. Its own record lists a doubt.", "r²SCAN": 1.34}, {"member": "Si(111), with one H on each top Si atom, after 5.2 exchanges per nm² of H for F", "note": "Its highest Si, which is bonded to 3 Si and 1 H, lies 0.1 Å above that layer, and its highest atom of any kind 1.6 Å. Its own record lists a doubt.", "r²SCAN": 1.36}, {"member": "Si(111), with one H on each top Si atom, after 7.8 exchanges per nm² of H for F", "note": "Its highest Si, which is bonded to 3 Si and 1 F, lies 0.0 Å above that layer, and its highest atom of any kind 1.6 Å. Its own record lists a doubt.", "r²SCAN": -2.11}]}, {"quantity": "the greatest kinetic energy of any of the slab's atoms, in eV", "methods_and_checks": ["Each value is from one trajectory of a neutral atom into a slab at rest, by Born–Oppenheimer dynamics in VASP in the functional that is named. It hasn't been checked against measurements."], "members": [{"member": "Si(111), with one CH₃ on each top Si atom", "note": "Its own record lists a doubt.", "r²SCAN": 15.07}, {"member": "Si(111), with one Cl on each top Si atom", "note": "Its own record lists a doubt.", "r²SCAN": 37.87}, {"member": "Si(111), with one H on each top Si atom", "note": "Its own record lists a doubt.", "r²SCAN": 21.42}, {"member": "bare Si(111), with adatoms and rest atoms (2×2)", "note": "Its own record lists a doubt.", "r²SCAN": 38.93}, {"member": "Si(111), with one H on each top Si atom, after 5.2 exchanges per nm² of H for Cl", "note": "Its own record lists a doubt.", "r²SCAN": 22.11}, {"member": "Si(111), with one H on each top Si atom, after 5.2 exchanges per nm² of H for F", "note": "Its own record lists a doubt.", "r²SCAN": 21.96}, {"member": "Si(111), with one H on each top Si atom, after 7.8 exchanges per nm² of H for F", "note": "Its own record lists a doubt.", "r²SCAN": 32.79}]}, {"quantity": "the potential energy at the step with the greatest force on the projectile, in eV", "methods_and_checks": ["Single points in VASP on structures from one r²SCAN trajectory for each member, counted from the slab at rest and the projectile far away. All the methods share those structures, and what an impact leaves is partly chance, so their agreement doesn't make a jump between members a trend. No such energy has been checked against a measurement."], "members": [{"member": "Si(111), with one CH₃ on each top Si atom", "note": "Its own record lists a doubt.", "r²SCAN": 12.91, "r²SCAN+rVV10": 12.77, "PBEsol": 12.02, "RPBE": 13.0}, {"member": "Si(111), with one Cl on each top Si atom", "note": "Its own record lists a doubt.", "r²SCAN": 26.82, "r²SCAN+rVV10": 26.69, "PBEsol": 25.75, "RPBE": 26.84}, {"member": "Si(111), with one H on each top Si atom", "note": "Its own record lists a doubt.", "r²SCAN": 12.82, "r²SCAN+rVV10": 12.71, "PBEsol": 12.24, "RPBE": 12.96}, {"member": "bare Si(111), with adatoms and rest atoms (2×2)", "note": "Its own record lists a doubt.", "r²SCAN": 21.65, "r²SCAN+rVV10": 21.55, "PBEsol": 21.31, "RPBE": 22.34}, {"member": "Si(111), with one H on each top Si atom, after 5.2 exchanges per nm² of H for Cl", "note": "Its own record lists a doubt.", "r²SCAN": 12.64, "r²SCAN+rVV10": 12.5, "PBEsol": 12.08, "RPBE": 12.86}, {"member": "Si(111), with one H on each top Si atom, after 5.2 exchanges per nm² of H for F", "note": "Its own record lists a doubt.", "r²SCAN": 12.37, "r²SCAN+rVV10": 12.25, "PBEsol": 11.81, "RPBE": 12.5}, {"member": "Si(111), with one H on each top Si atom, after 7.8 exchanges per nm² of H for F", "note": "Its own record lists a doubt.", "r²SCAN": 23.2, "r²SCAN+rVV10": 23.06, "PBEsol": 22.36, "RPBE": 23.55}], "agreement": {"margin": 0.2, "all methods": {"on_each_member's_sign": {"agree": 7, "disagree": 0}, "on_each_pair's_order": {"agree": 18, "disagree": 0, "too_close_to_tell": 3}}, "r²SCAN+rVV10 against r²SCAN": {"on_each_member's_sign": {"agree": 7, "disagree": 0}, "on_each_pair's_order": {"agree": 19, "disagree": 0, "too_close_to_tell": 2}, "mean_difference": -0.126, "mean_absolute_difference_as_percent_of_the_mean_size": 0.7, "mean_absolute_difference_in_changes_between_members_as_percent_of_their_mean_size": 0.3}, "PBEsol against r²SCAN": {"on_each_member's_sign": {"agree": 7, "disagree": 0}, "on_each_pair's_order": {"agree": 18, "disagree": 0, "too_close_to_tell": 3}, "mean_difference": -0.691, "mean_absolute_difference_as_percent_of_the_mean_size": 4.0, "mean_absolute_difference_in_changes_between_members_as_percent_of_their_mean_size": 4.3}, "RPBE against r²SCAN": {"on_each_member's_sign": {"agree": 7, "disagree": 0}, "on_each_pair's_order": {"agree": 18, "disagree": 0, "too_close_to_tell": 3}, "mean_difference": 0.234, "mean_absolute_difference_as_percent_of_the_mean_size": 1.3, "mean_absolute_difference_in_changes_between_members_as_percent_of_their_mean_size": 3.6}}}, {"quantity": "the lasting energy of the relaxed slab and of all that left it, in eV", "methods_and_checks": ["Single points in VASP on structures from one r²SCAN trajectory for each member, counted from the slab at rest and the projectile far away. All the methods share those structures, and what an impact leaves is partly chance, so their agreement doesn't make a jump between members a trend. No such energy has been checked against a measurement. The periodic cells are small, which can change what leaves and the damage. Such cells were tested against much larger ones with Ar, on a learned potential. Where either cell lost an atom off its top, both lost as many in about 70%. The counts of broken bonds differed by 28% of their mean. Bonds are judged by distance."], "members": [{"member": "Si(111), with one CH₃ on each top Si atom", "note": "One k-point couples the damage to its periodic images, so each method's value includes +0.12 eV, by which a shifted 2×2 mesh changes r²SCAN's on the same structures. Its own record lists a doubt.", "r²SCAN": 12.33, "r²SCAN+rVV10": 12.17, "PBEsol": 10.77, "RPBE": 11.63}, {"member": "Si(111), with one Cl on each top Si atom", "note": "One k-point couples the damage to its periodic images, so each method's value includes +0.25 eV, by which a shifted 2×2 mesh changes r²SCAN's on the same structures. Its own record lists a doubt.", "r²SCAN": 7.26, "r²SCAN+rVV10": 7.19, "PBEsol": 6.0, "RPBE": 6.59}, {"member": "Si(111), with one H on each top Si atom", "note": "One k-point couples the damage to its periodic images, so each method's value includes +0.20 eV, by which a shifted 2×2 mesh changes r²SCAN's on the same structures. Its own record lists a doubt.", "r²SCAN": 10.0, "r²SCAN+rVV10": 9.93, "PBEsol": 8.74, "RPBE": 9.06}, {"member": "bare Si(111), with adatoms and rest atoms (2×2)", "note": "The impact reaches the slab's back, so the slab wasn't relaxed. Its own record lists a doubt."}, {"member": "Si(111), with one H on each top Si atom, after 5.2 exchanges per nm² of H for Cl", "note": "One k-point couples the damage to its periodic images, so each method's value includes +0.30 eV, by which a shifted 2×2 mesh changes r²SCAN's on the same structures. Its own record lists a doubt.", "r²SCAN": 10.04, "r²SCAN+rVV10": 9.98, "PBEsol": 8.71, "RPBE": 9.03}, {"member": "Si(111), with one H on each top Si atom, after 5.2 exchanges per nm² of H for F", "note": "One k-point couples the damage to its periodic images, so each method's value includes +0.30 eV, by which a shifted 2×2 mesh changes r²SCAN's on the same structures. Its own record lists a doubt.", "r²SCAN": 9.9, "r²SCAN+rVV10": 9.84, "PBEsol": 8.62, "RPBE": 8.99}, {"member": "Si(111), with one H on each top Si atom, after 7.8 exchanges per nm² of H for F", "note": "The impact reaches the slab's back, so the slab wasn't relaxed. Its own record lists a doubt."}], "agreement": {"margin": 0.3, "all methods": {"on_each_member's_sign": {"agree": 5, "disagree": 0}, "on_each_pair's_order": {"agree": 7, "disagree": 0, "too_close_to_tell": 3}}, "r²SCAN+rVV10 against r²SCAN": {"on_each_member's_sign": {"agree": 5, "disagree": 0}, "on_each_pair's_order": {"agree": 7, "disagree": 0, "too_close_to_tell": 3}, "mean_difference": -0.084, "mean_absolute_difference_as_percent_of_the_mean_size": 0.8, "mean_absolute_difference_in_changes_between_members_as_percent_of_their_mean_size": 2.0}, "PBEsol against r²SCAN": {"on_each_member's_sign": {"agree": 5, "disagree": 0}, "on_each_pair's_order": {"agree": 7, "disagree": 0, "too_close_to_tell": 3}, "mean_difference": -1.34, "mean_absolute_difference_as_percent_of_the_mean_size": 13.5, "mean_absolute_difference_in_changes_between_members_as_percent_of_their_mean_size": 6.5}, "RPBE against r²SCAN": {"on_each_member's_sign": {"agree": 5, "disagree": 0}, "on_each_pair's_order": {"agree": 7, "disagree": 0, "too_close_to_tell": 3}, "mean_difference": -0.846, "mean_absolute_difference_as_percent_of_the_mean_size": 8.5, "mean_absolute_difference_in_changes_between_members_as_percent_of_their_mean_size": 8.9}}}]}